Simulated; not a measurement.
{"property": "ideal tensile strength", "host": "BaSnO3", "host_structure": "cubic perovskite", "load": "tension along [1 0 0]", "series": ["Ideal strengths of cubic perovskite BaSnO3", "The ideal strength of cubic perovskite crystals in tension along [1 0 0]"], "definition": "The crystal is stretched along [1 0 0], which is z, with its atoms and the other five stresses relaxed. The x axis is along [0 1 0]. The ideal strength is the first peak of the true stress against the engineering strain, along a path that keeps the cell's periodicity and the symmetry that the load leaves. It is an upper bound for a crystal with no defects, and real ones usually fail far below it.", "method": "r²SCAN, PBEsol and RPBE each relaxed the crystal and followed its own path, in VASP 6.6.1 (a patched build), in a cell of 5 atoms with 256 k-points and Gaussian smearing of 0.07 eV. All values are from plane waves to 600 eV and the PAW datasets Ba_sv_GW, Sn_d_GW and O_GW_new. Stresses were corrected for the basis's Pulay stress. An optimiser of ours relaxed whatever the load's symmetry leaves free, until what was left should change the stress by about 1% or 0.02 GPa, though a point, even the peak, can be some 6% high where the crystal is about to give way. The highest point was then nudged, within that symmetry, and relaxed again more tightly. A fall of under 2% or 0.03 GPa isn't counted as a peak. The peak is the highest calculated point, so its strain can be off by half a step, and its stress can be about 2% low. HSE06 is a single point at r²SCAN's peak, on 54 k-points. Its stress is the slope of its energy along that path, with r²SCAN's change to the finer mesh added, so it only estimates its own peak. The runs had no spin, and at the highest stress a start from parallel moments found no lower state. r²SCAN's path was tested near its highest stress, and further back if it was unstable there. The test took the phonons by finite displacements (Phonopy), at the 4 wavevectors of a supercell of 20 atoms with 27 k-points, and long waves in every direction from the elastic constants under that stress. It misses instabilities at other wavevectors, and any that has healed by that strain. Wavevectors are in the conventional cell's reciprocal vectors. A long wave's stiffness isn't given where a phonon at Γ is imaginary. Gaps are those on the k-mesh. There is no spin–orbit coupling, zero-point motion or temperature.", "known_errors": "On the cases calculated so far, the main method missed its check against published measurements, most of them taken from abstracts or at second hand: the limit in tension should be at least the strength of the best whiskers, nanowires and sheets, and was 2.4 times that at the median of 31 axes. But it was over 10% below in 5, mostly fcc metals along [1 1 0], whose measurements are themselves doubtful. Over all, the order was right in 84% of the pairs whose measurements differ by over 30%. In a sample of cases, a finer k-mesh with less smearing moved most peaks by under 1%, but several metals' by up to 7%. Where a curve pauses, the mesh can also decide whether that pause counts as the first peak, and so change the value severalfold. Single points in a second code, our DFT code, on the same structures gave most peak stresses within 2%, and all over 1 GPa within 6%. Where PBEsol's peak was estimated in the same way as HSE06's, as a test, it missed that functional's own by 1% at the median, but by over 10% in a few cases.", "peak_stress_GPa": {"r2SCAN": 20.3, "PBEsol": 19.7, "RPBE": 14.8, "HSE06": 19.6}, "agreement": "The methods span 5.5 GPa, or 30% of their mean size.", "strain_at_the_peak_percent": {"r2SCAN": 22.5, "PBEsol": 22.5, "RPBE": 22.5}, "how_the_path_ends": {"r2SCAN, PBEsol and RPBE": "The stress passes through a smooth peak."}, "earlier_instability": "In r²SCAN the path becomes unstable at about 5.0% strain and 9.77 GPa, which is 48% of its highest stress, by a soft phonon at q = (0, 0.5, 0.5). Beyond that the crystal would leave this path. It may fail there, or turn into a less symmetric form that carries more, which wasn't followed.", "peak_stress_over_modulus_under_this_load_r2SCAN": 0.081, "unstrained_crystal": {"space_group": "Pm-3m (221)", "conventional_cell_to_which_the_indices_refer": {"r2SCAN": {"a_ang": 4.133}, "PBEsol": {"a_ang": 4.122}, "RPBE": {"a_ang": 4.216}}, "modulus_under_this_load_from_the_elastic_constants_r2SCAN_GPa": 249, "the_same_from_a_parabola_through_the_path's_first_three_points_r2SCAN_GPa": 248, "structure_r2SCAN": {"cell_ang": [[0.0, 0.0, 4.133], [4.133, 0.0, 0.0], [0.0, 4.133, 0.0]], "atoms_ang": ["Ba 0.000 0.000 0.000", "Sn 2.067 2.067 2.067", "O 2.067 0.000 2.067", "O 2.067 2.067 0.000", "O 0.000 2.067 2.067"]}}, "path_r2SCAN": {"columns": ["strain_percent", "stress_GPa", "energy_meV_per_atom", "volume_change_percent", "strain_along_x_percent", "strain_along_y_percent", "the_Sn–O_bond_that_stretches_most_ang", "gap_eV"], "rows": ["0.0 | 0.0 | 0.0 | 0.0 | 0.0 | 0.0 | 2.067 | 1.52", "1.0 | 2.37 | 1.0 | 0.5 | -0.2 | -0.2 | 2.087 | 1.44", "2.5 | 5.53 | 6.2 | 1.3 | -0.6 | -0.6 | 2.118 | 1.33", "5.0 | 9.84 | 23.1 | 2.8 | -1.1 | -1.1 | 2.17 | 1.16", "7.5 | 13.2 | 47.9 | 4.2 | -1.5 | -1.5 | 2.222 | 1.01", "10.0 | 15.7 | 78.7 | 5.7 | -2.0 | -2.0 | 2.273 | 0.87", "12.5 | 17.5 | 113.8 | 7.3 | -2.3 | -2.3 | 2.325 | 0.75", "15.0 | 18.8 | 151.9 | 8.9 | -2.7 | -2.7 | 2.376 | 0.64", "17.5 | 19.7 | 192.0 | 10.6 | -3.0 | -3.0 | 2.428 | 0.52", "20.0 | 20.1 | 233.2 | 12.3 | -3.3 | -3.3 | 2.48 | 0.41", "22.5 | 20.3 | 274.8 | 13.9 | -3.6 | -3.6 | 2.531 | 0.3", "25.0 | 20.2 | 316.3 | 15.7 | -3.8 | -3.8 | 2.583 | 0.2", "27.5 | 19.9 | 357.2 | 17.4 | -4.0 | -4.0 | 2.635 | 0.12", "30.0 | 19.5 | 397.1 | 19.3 | -4.2 | -4.2 | 2.686 | 0.0"]}, "tests_of_stability_r2SCAN": {"columns": ["strain_percent", "lowest_phonon", "stiffness_of_the_softest_long_wave_GPa"], "rows": ["5.0 | 0.26i THz at q = (0, 0.5, 0.5) | 78.3", "7.5 | 2.24i THz at q = (0, 0.5, 0.5) | 66.5", "10.0 | 4.02i THz at Γ | –", "17.5 | 8.08i THz at Γ | –"]}, "path_PBEsol_strain_percent_and_stress_GPa": "0.0 -0.01; 1.0 2.33; 2.5 5.44; 5.0 9.69; 7.5 13.0; 10.0 15.4; 12.5 17.2; 15.0 18.4; 17.5 19.1; 20.0 19.6; 22.5 19.7; 25.0 19.6; 27.5 19.3; 30.0 18.9", "path_RPBE_strain_percent_and_stress_GPa": "0.0 0.01; 1.0 1.82; 2.5 4.21; 5.0 7.44; 7.5 9.96; 10.0 11.8; 12.5 13.1; 15.0 14.0; 17.5 14.5; 20.0 14.8; 22.5 14.8; 25.0 14.7; 27.5 14.4", "at_the_highest_stress_r2SCAN": {"space_group": "P4/mmm (123)", "stresses_xx_yy_zz_yz_xz_xy_GPa_tension_positive": [0.0, 0.0, 20.3, 0.0, 0.0, 0.0], "bonds_in_the_cell_with_their_lengths_unstrained_and_here_ang": ["2 Sn–O: 2.07 to 2.53", "8 Ba–O: 2.92 to 3.22", "4 Ba–O: 2.92 to 2.82", "4 Sn–O: 2.07 to 1.99"], "structure": {"cell_ang": [[0.0, 0.0, 5.063], [3.986, 0.0, 0.0], [0.0, 3.986, 0.0]], "atoms_ang": ["Ba 0.000 0.000 0.000", "Sn 1.993 1.993 2.531", "O 1.993 0.000 2.531", "O 1.993 1.993 0.000", "O 0.000 1.993 2.531"]}}, "gaps_there_on_HSE06's_mesh_eV": {"HSE06": 1.2, "r2SCAN": 0.29}, "run_times": ["r²SCAN relaxation of the crystal, in VASP (5 atoms): 155 s on 16 vCPUs (Intel Xeon).", "r²SCAN relaxations along the path, in VASP (5 atoms): 485 s on 16 vCPUs (Intel Xeon).", "r²SCAN single point at the peak, and a trial of moments, in VASP (5 atoms): 101 s on 16 vCPUs (Intel Xeon).", "HSE06 single point at the peak, in VASP (5 atoms): 600 s on 32 vCPUs (AMD EPYC).", "r²SCAN single point at the peak, in VASP (5 atoms): 25 s on 16 vCPUs (Intel Xeon).", "r²SCAN phonons and stiffness of the unstrained crystal, in VASP (20 atoms): 426 s on 32 vCPUs (AMD EPYC).", "r²SCAN phonons and stiffness of the strained crystal, in VASP, 4 runs (20 atoms): 418 to 665 s each on 32 vCPUs (AMD EPYC, Intel Xeon).", "PBEsol relaxation of the crystal, in VASP (5 atoms): 21 s on 16 vCPUs (AMD EPYC).", "PBEsol relaxations along the path, in VASP (5 atoms): 191 s on 16 vCPUs (Intel Xeon).", "RPBE relaxation of the crystal, in VASP (5 atoms): 50 s on 16 vCPUs (AMD EPYC).", "RPBE relaxations along the path, in VASP (5 atoms): 190 s on 16 vCPUs (AMD EPYC)."]}